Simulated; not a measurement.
{"property": "local vibrational modes of a defect", "host": "α-Al₂O₃", "formula": "Al2O3", "defect": "Hf on a site of Al paired with an interstitial O", "symbol": "Hf_Al–O_i", "charge": "+1", "space_group_of_the_host": "R-3c", "series": ["Local modes of an interstitial O paired with another defect, in α-Al₂O₃", "Local modes of Hf_Al–O_i in α-Al₂O₃, by charge", "Local modes of Hf_Al–O_i(+1) across hosts"], "method": "Every value is calculated by DFT, and not measured, in the plane-wave PAW program VASP 6.6.1, and is in the meta-GGA r²SCAN unless it's under another method's name. The cell has 80 sites, on the lattice of r²SCAN in our DFT code, with one mean-value k-point, a cutoff of 500 eV and the PAW files Al, Hf_sv_GW and O_GW_new. Its charge has a uniform background, and its forces no correction for that. Each run began with a rough one in PBEsol, from neutral atoms, whose mismatch in charge can set off a BRMIX warning there. The form and spin that it starts from were the lowest at this charge in HSE06, in a search of many sites, shapes and spins in our DFT code, on an earlier build, in which this charge is stable for some Fermi levels. That leaves out states whose carrier spreads into the host's bands. Such a search misses a lower form in about 4% of cases. r²SCAN relaxed that start, and moved the light atom (O#1) by ±0.02 Å along three axes. The other force constants began as the perfect supercell's in r²SCAN, with guessed springs for new bonds. Those that a local mode needs were then calculated, by further moves along it, until at least 95% of it lay along calculated moves. That analysis is by our own code. To compare methods, the screened hybrid HSE06 and the GGAs PBEsol and RPBE were each set to relax the defect in that cell, and to move it there along the highest of those modes, up to three (only the highest of a degenerate set), allowing for a small change in their shape. All keep that one lattice. Each method's own would change its values. There is no dispersion term, spin–orbit coupling, temperature or zero-point expansion of the lattice.", "lab_check": "For modes of heavier atoms, r²SCAN passed a check against 45 measured lines in semiconductors, with none in an oxide. It found no mode for one. Its harmonic values of the rest were 2.0% off on average and 9% at worst, and its changes between defects in one host were 8% off, with the right sign in 269 of the 270 that were over 3%. HSE06 was about 2% off, and PBEsol and RPBE 3 to 4% too low. Over both H and heavier atoms, 45 isotope shifts were 4.6% off. Most of the measured lines were read in abstracts, reviews and tables, and no mode in a gap of the host's bands was among them.", "known_error": "In 95 defects in oxides, nitrides and other crystals with wide gaps, a cell of about twice this size changed local modes by 0.5% on average and 2.6% at most, but for one that relaxed otherwise. A 2×2×2 k-mesh changed those of about 120 defects by 0.2% on average and 3% at most. Harder PAW files at 950 eV changed 115 defects' modes by 0.5% on average and 7% at most. Moving every atom changed three defects' by at most 0.2%. A mode near a band's edge can count as local in one cell and not in another, and one can be missed if it's weakly localised, above all in a gap, or if it lies mostly on a displaced neighbour. Under 1,000 cm⁻¹ HSE06's values, which come from its forces, are now and then rough. ", "definitions": "A local mode here lies outside the perfect crystal's phonon bands (over 1% above their top, or in a gap and 2.5% clear of them), and has at least 30% of its kinetic energy on the light atoms and their neighbours. The defect's other atoms may have modes of their own, which are given apart, and only where they were calculated and lie over 2% above the bands. The point group is that of the atoms within about 3 Å of the defect, to 0.05 Å. Modes that it makes degenerate are given as one, at their mean, since the cell's shape and its k-points can split them, and can lower the point group too. Wavenumbers are harmonic unless they're called anharmonic, and are for each element's commonest isotope. Whether a mode shows in infrared absorption or Raman scattering isn't calculated. A light atom's force constants and own wavenumbers are with every other atom held, along its three principal axes, and aren't lines of a spectrum. Its quartiles are those of the wavenumbers among which its kinetic energy along that axis is shared once all atoms move. Inside the host's bands these are rough, since they rest mostly on the perfect crystal's force constants, and are no sharp lines. A small v is a vacancy.", "structure_in_r²SCAN": {"shape": "One O lies between the sites, with 1 O at 1.42 Å, 1 Al at 1.73 Å and 1 Hf at 2.25 Å. One Hf lies on a 6-fold site of Al, with 7 O at 1.98 to 2.25 Å. Those two atoms are 2.25 Å apart. Of the host's other atoms, these have drawn apart: Al–O from 1.86 to 2.57 Å.", "point_group": "C1", "atoms_Å": {"O#1": "0.000 0.000 0.000", "O#2": "-0.944 -1.028 0.262", "Al#3": "0.043 1.085 1.347", "Hf#4": "2.147 -0.546 -0.403", "O#5": "0.767 2.127 2.594"}, "largest_force_left_eV/Å": 0.002}, "electrons_in_r²SCAN": {"net_spin_μB": 0, "least_gap_within_one_spin_at_the_k_point_eV": 5.85, "energies_of_other_net_spins_above_it_unrelaxed_eV": {"2 μB": 5.21}}, "top_of_the_host's_phonon_bands_in_r²SCAN": "877 cm⁻¹, from the force constants of a perfect cell of 190 sites. Those lack the long-range field of the longest longitudinal optical waves, which may lie higher, or in a gap. Without that field a gap among the optical bands can also close, and a mode in it then isn't listed.", "local_modes": [{"r²SCAN_wavenumber_cm⁻¹": 1089, "degeneracy": 1, "lies": "24% above the host's phonon bands", "motion": "It mainly stretches O#2–O#1.", "shares_of_its_kinetic_energy": {"O#1": 0.54, "O#2": 0.4, "Al#3": 0.04}, "moves_for_a_longest_of_1": {"O#1": "0.54 0.83 0.14", "O#2": "-0.56 -0.65 0.11", "Al#3": "0.03 -0.10 -0.18", "O#5": "0.00 0.03 0.04"}, "changes_of_bonds_with_those_moves": {"O#1–O#2": 1.79, "O#1–Al#3": -0.85, "O#1–Hf#4": -0.29}, "direction_of_O#1's_move": "82° from the c axis", "isotopes_in_r²SCAN": [{"change": "¹⁸O in place of ¹⁶O at O#1", "wavenumber_cm⁻¹": 1056, "shift_cm⁻¹": -32.7}, {"change": "¹⁸O in place of ¹⁶O at O#2", "wavenumber_cm⁻¹": 1066, "shift_cm⁻¹": -23.6}], "by_method_cm⁻¹": {"r²SCAN": 1089, "HSE06": 1180, "PBEsol": 1055, "RPBE": 1046}, "methods'_range_as_%_of_their_mean": 12.3}, {"r²SCAN_wavenumber_cm⁻¹": 919, "degeneracy": 1, "lies": "5% above the host's phonon bands, but so near them that the longest longitudinal optical waves, which the cell lacks, may reach it", "motion": "It mainly stretches Al#3–O#1.", "shares_of_its_kinetic_energy": {"Al#3": 0.26, "O#1": 0.21, "O#5": 0.11, "O#2": 0.06}, "moves_for_a_longest_of_1": {"O#1": "0.44 -0.29 -0.85", "O#2": "-0.31 -0.40 0.04", "Al#3": "0.12 0.51 0.67", "O#5": "-0.11 -0.49 -0.50"}, "changes_of_bonds_with_those_moves": {"O#1–O#2": 0.75, "O#1–Al#3": 1.68, "O#1–Hf#4": -0.64}, "direction_of_O#1's_move": "31° from the c axis", "isotopes_in_r²SCAN": [{"change": "¹⁸O in place of ¹⁶O at O#1", "wavenumber_cm⁻¹": 910, "shift_cm⁻¹": -9.3}], "by_method_cm⁻¹": {"r²SCAN": 919, "HSE06": 919, "PBEsol": 900, "RPBE": 903}, "methods'_range_as_%_of_their_mean": 2.1}], "light_atoms_in_r²SCAN": [{"atom": "O#1", "neighbours_Å": {"O#2": 1.42, "Al#3": 1.73, "Hf#4": 2.252}, "principal_axes": [{"axis": "0.41 0.85 0.32", "force_constant_eV/Å²": 44.2, "own_wavenumber_cm⁻¹": 867, "quartiles_cm⁻¹": [440, 1090, 1090]}, {"axis": "0.63 -0.01 -0.78", "force_constant_eV/Å²": 26.6, "own_wavenumber_cm⁻¹": 673, "quartiles_cm⁻¹": [390, 650, 860]}, {"axis": "0.66 -0.52 0.54", "force_constant_eV/Å²": 10.1, "own_wavenumber_cm⁻¹": 414, "quartiles_cm⁻¹": [320, 380, 470]}]}], "bonds_by_method_Å": {"O#1–O#2": {"r²SCAN": 1.42, "HSE06": 1.392, "PBEsol": 1.42, "RPBE": 1.431}}, "host_crystal": {"primitive_cell_Å": ["-4.7596 0.0000 0.0000", "2.3798 -4.1219 0.0000", "-2.3798 1.3740 4.3321"], "supercell_matrices": {"80 sites": [[-2, -2, 0], [-2, 0, 0], [0, 0, -2]]}}, "run_times": ["r²SCAN relaxation, force constants and local modes, in VASP, in the small cell (81 atoms): 1,212 s on 16 vCPUs (AMD EPYC).", "HSE06 relaxation and displacements, in VASP, in the small cell (81 atoms): 4,033 s on 16 vCPUs (Intel Xeon).", "PBEsol relaxation and displacements, in VASP, in the small cell (81 atoms): 442 s on 16 vCPUs (AMD EPYC).", "RPBE relaxation and displacements, in VASP, in the small cell (81 atoms): 316 s on 16 vCPUs (AMD EPYC).", "r²SCAN single point at another spin, in VASP, in the small cell (81 atoms): 103 s on 16 vCPUs (AMD EPYC)."]}